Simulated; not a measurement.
{"series": "Ordered monolayers: R–NH₂ → RNH₂*; bare Cu(100); 5.26 molecules per nm²", "what_changes": "the tail", "about": "These values are gathered from the members' own records, and the series may have further members that aren't given here. A pair of members is compared in the methods that have both. The methods disagree on it if two put it in opposite orders, each by more than any stated margin, and it's otherwise too close to tell if one is within that margin. Signs are counted likewise. A percentage is null where the mean size is within the margin. Agreement between methods doesn't show that they're right.", "quantities": [{"quantity": "the energy of the equation, per molecule, in eV", "methods_and_checks": ["Plane-wave PAW DFT in VASP 6.6.1, at 0 K with no vibrations. rev-vdW-DF2 relaxed the structures, and r²SCAN+rVV10, optB88-vdW and BEEF-vdW are single points on those. These calculations missed our marks against measured monolayers, as their changes of work function are off by 69 to 87%, mostly too negative, and their energies are unchecked. A second, harder search of 55 random layers found a packing over 0.1 eV lower for 3 of them, by up to 0.3 eV (16%). It moved their changes of work function, which depend strongly on the packing, by about 0.14 eV (12%) on average, and by up to 1.6 eV."], "members": [{"member": "R = butyl", "note": "Not every molecule has a bond to the face, going by distances.", "rev-vdW-DF2": -0.91, "r²SCAN+rVV10": -1.02, "optB88-vdW": -1.08, "BEEF-vdW": -0.58}, {"member": "R = phenyl", "note": "Not every molecule has a bond to the face, going by distances.", "rev-vdW-DF2": -0.79, "r²SCAN+rVV10": -0.91, "optB88-vdW": -0.96, "BEEF-vdW": -0.56}, {"member": "R = octyl", "note": "Not every molecule has a bond to the face, going by distances.", "rev-vdW-DF2": -1.25, "r²SCAN+rVV10": -1.36, "optB88-vdW": -1.54, "BEEF-vdW": -0.83}, {"member": "R = octadecyl", "note": "Not every molecule has a bond to the face, going by distances.", "rev-vdW-DF2": -2.11, "r²SCAN+rVV10": -2.25, "optB88-vdW": -2.77, "BEEF-vdW": -1.48}], "agreement": {"margin": 0.1, "all methods": {"on_each_member's_sign": {"agree": 4, "disagree": 0}, "on_each_pair's_order": {"agree": 5, "disagree": 0, "too_close_to_tell": 1}}, "r²SCAN+rVV10 against rev-vdW-DF2": {"on_each_member's_sign": {"agree": 4, "disagree": 0}, "on_each_pair's_order": {"agree": 6, "disagree": 0}, "mean_difference": -0.12, "mean_absolute_difference_as_percent_of_the_mean_size": 9.5, "mean_absolute_difference_in_changes_between_members_as_percent_of_their_mean_size": 2.3}, "optB88-vdW against rev-vdW-DF2": {"on_each_member's_sign": {"agree": 4, "disagree": 0}, "on_each_pair's_order": {"agree": 6, "disagree": 0}, "mean_difference": -0.323, "mean_absolute_difference_as_percent_of_the_mean_size": 25.5, "mean_absolute_difference_in_changes_between_members_as_percent_of_their_mean_size": 37.0}, "BEEF-vdW against rev-vdW-DF2": {"on_each_member's_sign": {"agree": 4, "disagree": 0}, "on_each_pair's_order": {"agree": 5, "disagree": 0, "too_close_to_tell": 1}, "mean_difference": 0.402, "mean_absolute_difference_as_percent_of_the_mean_size": 31.8, "mean_absolute_difference_in_changes_between_members_as_percent_of_their_mean_size": 30.0}}}, {"quantity": "the change of work function, in eV", "methods_and_checks": ["Plane-wave PAW DFT in VASP 6.6.1, at 0 K with no vibrations. rev-vdW-DF2 relaxed the structures, and r²SCAN+rVV10, optB88-vdW and BEEF-vdW are single points on those. These calculations missed our marks against measured monolayers, as their changes of work function are off by 69 to 87%, mostly too negative, and their energies are unchecked. A second, harder search of 55 random layers found a packing over 0.1 eV lower for 3 of them, by up to 0.3 eV (16%). It moved their changes of work function, which depend strongly on the packing, by about 0.14 eV (12%) on average, and by up to 1.6 eV."], "members": [{"member": "R = butyl", "note": "Not every molecule has a bond to the face, going by distances.", "rev-vdW-DF2": -2.13, "r²SCAN+rVV10": -2.17, "optB88-vdW": -2.14, "BEEF-vdW": -2.05}, {"member": "R = phenyl", "note": "Not every molecule has a bond to the face, going by distances.", "rev-vdW-DF2": -1.57, "r²SCAN+rVV10": -1.62, "optB88-vdW": -1.54, "BEEF-vdW": -1.49}, {"member": "R = octyl", "note": "Not every molecule has a bond to the face, going by distances.", "rev-vdW-DF2": -2.18, "r²SCAN+rVV10": -2.22, "optB88-vdW": -2.16, "BEEF-vdW": -2.1}, {"member": "R = octadecyl", "note": "Not every molecule has a bond to the face, going by distances.", "rev-vdW-DF2": -2.17, "r²SCAN+rVV10": -2.21, "optB88-vdW": -2.17, "BEEF-vdW": -2.1}], "agreement": {"margin": 0.3, "all methods": {"on_each_member's_sign": {"agree": 4, "disagree": 0}, "on_each_pair's_order": {"agree": 3, "disagree": 0, "too_close_to_tell": 3}}, "r²SCAN+rVV10 against rev-vdW-DF2": {"on_each_member's_sign": {"agree": 4, "disagree": 0}, "on_each_pair's_order": {"agree": 3, "disagree": 0, "too_close_to_tell": 3}, "mean_difference": -0.0425, "mean_absolute_difference_as_percent_of_the_mean_size": 2.1, "mean_absolute_difference_in_changes_between_members_as_percent_of_their_mean_size": 1.6}, "optB88-vdW against rev-vdW-DF2": {"on_each_member's_sign": {"agree": 4, "disagree": 0}, "on_each_pair's_order": {"agree": 3, "disagree": 0, "too_close_to_tell": 3}, "mean_difference": 0.01, "mean_absolute_difference_as_percent_of_the_mean_size": 0.7, "mean_absolute_difference_in_changes_between_members_as_percent_of_their_mean_size": 7.5}, "BEEF-vdW against rev-vdW-DF2": {"on_each_member's_sign": {"agree": 4, "disagree": 0}, "on_each_pair's_order": {"agree": 3, "disagree": 0, "too_close_to_tell": 3}, "mean_difference": 0.0775, "mean_absolute_difference_as_percent_of_the_mean_size": 3.9, "mean_absolute_difference_in_changes_between_members_as_percent_of_their_mean_size": 1.6}}}]}